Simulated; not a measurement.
{"formula": "GaCmTeO6", "space_group": "P-31c", "property": "magnetic ordering temperature, exchange couplings and magnons", "method": {"name": "r²SCAN fit to collinear orders' energies, with a classical Monte Carlo", "program": "The DFT code and UppASD 6.0.2", "known_error": "Our tests had too few crystals with such spins to give its error."}, "notes": ["These values belong to the calculated collinear order, which may well not be the real one, and another order would have others.", "The couplings are from the energies of collinear orders, with the relaxed crystal held. 10 runs were made, in cells of up to 36 atoms. The k-meshes have 24 to 48 points.", "The Curie–Weiss temperature is much rougher than an ordering temperature, and can have the wrong sign where couplings compete.", "With the same couplings, quantum spins S would have mean-field and Curie–Weiss temperatures (S + 1)/S times as large as these classical ones.", "The remaining notes are on the crystal's structure and ground state.", "Nearly all the compounds of Cm from which the hull is built are copies of like elements' compounds, so a missing competing phase is likelier than usual.", "The gap in r²SCAN is typically 20 to 30% too narrow, by our tests.", "With spin–orbit coupling a gap in r²SCAN is usually too narrow, so it needn't be nearer the real one than the gap without.", "r²SCAN can choose the wrong magnetic order, or give one to a crystal that really has none."], "structure": {"cell": {"a": 5.138, "c": 10.143}, "sites": [["Ga", "2c", "1/3", "2/3", 0.25], ["Cm", "2b", 0, 0, 0], ["Te", "2d", "2/3", "1/3", 0.25], ["O", "12i", 0.0082, 0.3731, 0.6433]], "relaxed_in": "r²SCAN", "starting_structure": "a guess, made by putting other elements into another crystal's structure, with its cell estimated from like compounds, by learned potentials and a fit to DFT's volumes"}, "values": {"neel_temperature_K": null}, "ground_state": {"method": "r²SCAN", "program": "dft", "energy_above_hull_meV_per_atom": 0, "magnetic_order": "antiferromagnetic"}, "notes_on_the_results": {"notes": ["Because of the f moments of Cm, none of the figures below is given as a value.", "They are fitted to E = −Σ J e·e over pairs of unit vectors, so a positive J favours parallel spins. There are 3 couplings, out to 7.2 Å, which take in those of longer bonds. The fit has no separate term for one bond within that reach, at 7.22 Å, so its coupling is either missing or taken in by others. The fit misses the energies by 0.00 meV per spin, where those energies span 0.55 meV per spin. The spins are Cm 7.0 μB, by the orders' net moments. Spin–orbit coupling is left out, and the functional describes the f moments of Cm badly, so what follows may be far from the truth.", "The chief couplings in meV, each with the first atom's number of such neighbours and how their spins lie: Cm–Cm −0.08 (2 at 5.07 Å, opposed), 0.00 (6 at 5.14 Å, parallel), −0.07 (6 at 7.22 Å, opposed).", "All of one atom's couplings add up to: Cm +0.57 meV. In such a sum each counts as positive where it favours this order. In the model, parallel spins lie 0.55 meV per spin above this order, with the structure held.", "In the model this order is stable against every small turn, so no spiral, canting or other order lies lower.", "In a classical Monte Carlo (UppASD) it orders at 1.8 K, against 2.2 K in mean field. The Curie–Weiss temperature is −2.1 K for these classical spins.", "Magnons, by UppASD's linear spin-wave theory without anisotropy: their band is 0.17 meV wide, and long waves travel at 0.12 km/s in the fastest direction and 0.08 in the slowest."]}, "run_times": {"this_property": ["r²SCAN single point, 2 runs (18 atoms, 48 k-points, spin-polarised): 14 to 44 s each on 4 vCPUs.", "r²SCAN single point, 8 runs (36 atoms, spin-polarised): from 20 s to 64 s (both of those: 24 k-points) on 16 vCPUs, summing to 5.4 min.", "UppASD, classical Heisenberg Monte Carlo temperature scan with the model's ground state and spin waves (2 spins and 14 couplings per cell, supercells of some thousands of spins): 17 s on 16 vCPUs (AMD EPYC).", "Together these used 95 vCPU-minutes."]}}